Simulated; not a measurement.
{"formula": "Fr2LiInSb2", "space_group": "Ibam", "property": "orbital make-up of the electronic states", "method": {"name": "r²SCAN+rVV10, with Löwdin's projections of the states", "program": "our DFT code", "known_error": "In our tests on 61 crystals, our DFT code and VASP agreed within 0.05 eV on a centre and 1 point on a share nine times in ten, but another choice of orbitals often changes a share by 10 to 60% of itself, and typically moves a centre by 0.1 eV, or by 0.3 for an early metal's d and 0.7 for a metal's p."}, "notes": ["Our DFT code projects the states on free atoms' orbitals, made orthogonal by Löwdin's method, and our own script averages over energy, so counts and shares are approximate.", "A shell's centre is the mean energy of the middle 80% of its filled states, over all its element's atoms, and its marks are the means around their 10% and 90% points. Its count includes its share of the bonds, so a formally empty shell has one too.", "Energies are from the valence-band top, and states are counted down to −17 eV. A shell may have gaps between its marks, so its centre is a mean and needn't be a level. Weight in a distant band can pull a mark far out, and the centre too.", "The shares of the highest filled and the lowest empty state are means over any states that are degenerate with them. Those within 0.3 eV can differ, since a flatter band nearby can outweigh that state.", "The rest of the states lies in shells that aren't named, such as most elements' outer s, or in no orbital, as between the atoms. At the lowest empty state it is so large that the named shells are a poor description. Most metals' empty p shells aren't projected on, so their neighbours' counts and shares take in part of that weight.", "These states are calculated without spin–orbit coupling, which would split In 5p and Sb 5p.", "The remaining notes are on the crystal's structure and ground state.", "Nearly all the compounds of Fr from which the hull is built are copies of like elements' compounds, so a missing competing phase is likelier than usual.", "Without spin–orbit coupling, a narrow gap in r²SCAN+rVV10 of a compound of Sb, Te, Hg or Tl can be too wide as well as too narrow.", "With spin–orbit coupling a gap in r²SCAN+rVV10 is usually too narrow, so it needn't be nearer the real one than the gap without."], "structure": {"cell": {"a": 7.074, "b": 17.741, "c": 7.128}, "sites": [["Fr", "8j", 0.2383, 0.1753, 0], ["Li", "4a", 0, 0, 0.25], ["In", "4b", 0.5, 0, 0.25], ["Sb", "8j", 0.2382, 0.412, 0]], "relaxed_in": "r²SCAN+rVV10", "starting_structure": "a guess, made by putting other elements into another crystal's structure, with its cell estimated from like compounds, by learned potentials and a fit to DFT's volumes"}, "values": {"filled_shells": {"In 5s": {"electrons_per_atom": 1.1, "centre_eV": -5.57, "lower_mark_eV": -9.9, "upper_mark_eV": -4.3}, "In 5p": {"electrons_per_atom": 1.9, "centre_eV": null, "lower_mark_eV": null, "upper_mark_eV": -1.3}, "Sb 5s": {"electrons_per_atom": 1.7, "centre_eV": -8.41, "lower_mark_eV": -9.9, "upper_mark_eV": -5.2}, "Sb 5p": {"electrons_per_atom": 4.2, "centre_eV": -1.47, "lower_mark_eV": -4.1, "upper_mark_eV": -0.4}}, "shares_within_0.3_eV_of_the_valence_band_top_percent": {"Sb 5p": 92, "In 5p": 1, "the rest": 6}, "shares_within_0.3_eV_of_the_conduction_band_bottom_percent": {"Sb 5p": 31, "In 5s": 31, "In 5p": 2, "Sb 5s": 1, "the rest": 34}, "shares_of_the_highest_filled_state_percent": {"Sb 5p": 95, "the rest": 5}, "shares_of_the_lowest_empty_state_percent": {"Sb 5p": 28, "In 5s": 27, "the rest": 45}}, "ground_state": {"method": "r²SCAN+rVV10", "program": "our DFT code", "energy_above_hull_meV_per_atom": 0, "magnetic_order": "none"}, "notes_on_the_results": {"notes": ["Part of In 5p lies far down, among the s bands, which pull its lower mark down to −9.2 eV, and can pull its centre too, which comes out at −3.84 eV, so neither is given as a value."]}, "run_times": {"this_property": ["Our DFT code, r²SCAN+rVV10 single point with density of states (12 atoms, 5×5×5 k-mesh, 9×9×9 k-mesh for the density of states): 45 s on 16 vCPUs (Intel Xeon)."]}}